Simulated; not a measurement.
{"material": "P6₃/mcm Ti₅Si₃(10-10) on P6₃/mmc AgCoO₂(0001)", "family": "metals on semiconductors and insulators", "design": {"substrate": "AgCoO2", "film": "Ti5Si3", "fit": 1}, "method": "One abrupt interface between two stoichiometric slabs in vacuum, at 0 K, with the film strained to the substrate. Indices are on the axes of each space group's standard setting. Each crystal was relaxed beforehand in r²SCAN+rVV10 in VASP. The learned potential PET-MAD ranked its faces and endings, and with D3 chose the arrangement, and but for magnetic metals and some other magnets set the film's thinning and inner displacements and each slab's far face, which DFT holds as they are. r²SCAN+rVV10 in our DFT code (PAW, 480 eV, dipole correction) relaxed up to 6 Å on each side of the interface, and the same atoms of each slab alone, for up to three pairs of endings. The values are those of the pair with the highest work of separation less the cost of its two cuts, which is the potential's less what the bare slabs gain in DFT. Band edges are those of the unstrained bulk crystals in HSE06, plus any spin–orbit shift from r²SCAN in VASP, lined up by the atoms' potentials in each slab's middle, and followed to the interface along any field there.", "check_against_measurements": {"summary": "The barriers were compared with published measurements on 249 pairs, whatever face was measured and with a pair's two barriers related by its measured gap, and were 0.45 eV off for electrons and 0.53 for holes (root mean square), with the largest misses on wide gaps. Their differences between two substrates under one metal beat predicting none, though for electrons only narrowly without the gaps of over 5 eV, but those between two metals on one substrate didn't: they were 0.44 eV off against 0.38, though 70% of those measured at 0.2 eV or more had the right sign. The works were compared with those of 62 pairs, mostly from liquid drops on ceramics or glass and then raised by 28% (the median by which the solid metals' calculated surface energies exceed their liquids' measured surface tensions), and were 0.76 J/m² too high on average, most of all on nitrides, SiC and diamond, and their differences were worse than predicting none (1.04 against 0.54 J/m²). The dipole is unchecked. Where two metals' barriers were calculated to differ by 0.65 eV or more, the measured difference was typically a third of that, so a ranking of metals is the calculation's, and may not hold in real contacts. The 25 electron barriers that were calculated at 0.6 eV or less, with 1.5 eV or more for holes, were 0.5 eV too low on average. About a fifth of the library was added after this comparison: most of its magnets, ordered alloys and semimetals, every crystal of over 24 atoms, and those with Pr, Nd or a noble gas. Eleven electron barriers with those metals, seven of them Cr's, were then 0.77 eV off, or 0.43 without Cr on BN, which was 2.2 eV too low. Three more were stopped unfinished.", "properties": {"electron barrier": {"bar": "missed, with an error in a change of substrate of 0.63 eV, against a bar of 0.40 and 1.31 for predicting no change", "least_change_taken_as_resolved": "0.65 eV"}, "hole barrier": {"bar": "missed, with an error in a change of substrate of 0.80 eV, against a bar of 0.40 and 1.71 for predicting no change", "least_change_taken_as_resolved": "0.8 eV"}}, "failed": {"a barrier's change between two metals on one substrate": "an error of 0.44 eV, against a bar of 0.40 and 0.38 for predicting no change", "work of separation": "an error in a change of 1.04 J/m², against a bar of 0.45 and 0.54 for predicting no change"}}, "known_limit": "Against measurements of liquid metals on crystals with a gap, this method's works of separation did worse than predicting no change. They are those of ideal, clean faces, and can be many times the measured ones, above all on diamond, SiC and nitrides.", "warnings": ["Nothing tests how far the two crystals would react in time, or whether this interface could be grown. Other faces, endings or oxygen contents can give very different values."], "caution": "Some of these results are doubtful; see the notes after them.", "substrate": {"formula": "AgCoO2", "space_group": "P6_3/mmc", "lattice_lengths_A": [2.853, 2.853, 12.242], "face": "(0001)", "cells_in_the_ending": 2, "outer_planes_before_relaxing": "Ag, O₂ at 2.1 Å", "on_the_relaxed_bare_face": "each element's outermost atom lies at a depth of 0.0 Å for Ag, 1.8 Å for O and 2.7 Å for Co", "hse06_gap_eV": 2.8, "r2scan_rvv10_gap_without_spin_orbit_coupling_eV": 1.12, "spin_orbit_coupling_included": true, "bare_ionisation_energy_eV": 5.65, "bare_electron_affinity_eV": 2.85}, "film": {"formula": "Ti5Si3", "space_group": "P6_3/mcm", "lattice_lengths_A": [7.44, 7.44, 5.104], "face": "(10-10)", "cells_in_the_ending": 1, "outer_planes_before_relaxing": "Ti₂, Ti₂ at 0.5 Å, Si₂ at 0.9 Å, Si₂ at 2.3 Å", "on_the_relaxed_bare_face": "each element's outermost atom lies at a depth of 0.0 Å for Ti and 0.8 Å for Si", "note": "The lattice lengths are the unstrained crystal's, and the bare levels the strained film's.", "bare_work_function_eV": 4.11}, "fit": "2 cells of Ti₅Si₃(10-10) on 10 of AgCoO₂(0001), with [0001] along [1-100], in 70.5 Å² and 224 atoms; the film is strained by −3.2% and −4.1% in the plane and +2.5% along its normal", "values": {"electron_barrier_eV": 1.45, "hole_barrier_eV": 1.34, "work_of_separation_J_per_m2": 2.92, "shortest_distance_across_A": 2.6, "interface_dipole_eV": -0.2}, "standard_errors": {"work_of_separation_J_per_m2": 0.21, "electron_barrier_eV": 0.02, "hole_barrier_eV": 0.02, "interface_dipole_eV": 0.26, "shortest_distance_across_A": 0.09}, "definitions": {"electron_barrier_eV": "The substrate's conduction edge less the Fermi level.", "hole_barrier_eV": "The Fermi level less the substrate's valence edge.", "work_of_separation_J_per_m2": "The energy to part the interface into two relaxed slabs, with the film still strained.", "shortest_distance_across_A": "The shortest distance between an atom of the substrate and one of the film.", "interface_dipole_eV": "How far joining raises the film's levels against the substrate's, from where a common vacuum level puts them.", "standard_errors": "Rough allowances for tied endings, a field in a slab, charge in r²SCAN's bands or a semimetal's gap on the k-mesh. They aren't statistical, and leave out the method's own error."}, "search": ["the learned potential PET-MAD, with D3's dispersion, relaxed 30 placings of 3 pairs of endings, and has a work of separation of 2.78 J/m² for this one", "AgCoO₂(0001) is made neutral by a partly filled outer plane, and ends, before relaxing and in 2 cells of its face, in Ag, O₂ at 2.1 Å", "Ti₅Si₃ ends, before relaxing and in one cell of its face, in Ti₂, Ti₂ at 0.5 Å, Si₂ at 0.9 Å, Si₂ at 2.3 Å"], "other_endings": ["in the same DFT with Ti₅Si₃ ending in Ti₂Si₂, Ti₂ at 1.6 Å, Ti₂ at 2.1 Å, Si₂ at 2.5 Å, which ranks 0.26 J/m² behind: electron barrier 1.51 eV, hole barrier 1.29 eV, dipole −0.39 eV and work of separation 2.67 J/m², with a bare work function of 3.97 eV for Ti₅Si₃ and Si–Ag nearest across (its joined cell's furthest atom, of Ag, moved 2.83 Å; less sure, for states deep in a bare slab's gap, a rearranged joined cell and a rearranged bare slab)", "in the same DFT with Ti₅Si₃ ending in Si₂, Ti₂ at 0.4 Å, Ti₂ at 0.9 Å, Ti₂Si₂ at 2.5 Å, which ranks 0.29 J/m² behind: electron barrier 1.50 eV, hole barrier 1.30 eV, dipole +0.32 eV and work of separation 2.50 J/m², with a bare work function of 4.67 eV for Ti₅Si₃ and Si–Ag nearest across (its joined cell's furthest atom, of Ag, moved 2.87 Å; less sure, for states deep in a bare slab's gap, a rearranged joined cell and a rearranged bare slab)", "another pair of endings ties with the first, in this ranking or in the potential's alone, so its values could have come first"], "bonding": "shortest distance across 2.60 Å (Si–Ag, the film's atom first); contacts within 1.17 times their covalent radii and 0.7 Å of both atoms' shortest: Si–Ag 4.3 per nm² at 2.60–2.61 Å, Ti–Ag 29.8 per nm² at 2.60–3.25 Å", "structure": {"cell_A": [[0.0, 4.941, 0.0], [-14.265, 0.0, 0.0], [0.0, 0.0, 50.4]], "symbols": "Ag O O Co Co O O Ag Ag O O Co Co O O Ag Ag O O Co Co O O Ag Ag O O Co Co O O Ag Ag O O Co Co O O Ag Ag O O Co Co O O Ag Ag O O Co Co O O Ag Ag O O Co Co O O Ag Ag O O Co Co O O Ag Ag O O Co Co O O Ag Ag O O Co Co O O Ag Ag O O Co Co O O Ag Ag O O Co Co O O Ag Ag O O Co Co O O Ag Ag O O Co Co O O Ag Ag O O Co Co O O Ag Ag O O Co Co O O Ag Ag O O Co Co O O Ag Ag O O Co Co O O Ag Ag O O Co Co O O Ag Ti Ti Si Si Ti Ti Ti Ti Si Si Si Si Ti Ti Ti Ti Ti Ti Si Si Ti Ti Ti Ti Si Si Si Si Ti Ti Ti Ti Ti Ti Si Si Ti Ti Ti Ti Si Si Si Si Ti Ti Ti Ti Ti Ti Si Si Ti Ti Ti Ti Si Si Si Si Ti Ti Ti Ti", "substrate_atoms": 160, "positions_from_the_learned_potential_A": [[-9.98, 0.67, 6.73], [-9.99, 4.15, 8.45], [-11.41, 1.62, 8.41], [-11.41, 0.0, 9.41], [-9.99, 2.48, 9.35], [-9.99, 0.84, 10.33], [-11.41, 3.28, 10.31], [-9.99, 0.82, 12.42], [-11.41, 3.29, 12.42], [-9.99, 0.82, 14.52], [-11.41, 3.29, 14.52], [-11.41, 0.0, 15.48], [-9.99, 2.47, 15.48], [-9.99, 4.12, 16.44], [-11.41, 1.65, 16.44], [-9.99, 4.12, 18.54], [-11.41, 1.65, 18.54], [-9.99, 4.12, 20.65], [-11.41, 1.65, 20.65], [-11.41, 0.0, 21.6], [-9.99, 2.47, 21.6], [-9.99, 0.82, 22.56], [-11.41, 3.29, 22.56], [-9.99, 0.82, 24.67], [-11.41, 3.29, 24.67], [-9.97, 0.82, 26.74], [-11.44, 3.29, 26.75], [-11.43, 4.94, 27.69], [-9.99, 2.47, 27.66], [-9.98, 4.13, 28.61], [-11.39, 1.63, 28.65], [-10.79, 0.47, 30.59], [-7.12, 0.67, 6.73], [-7.13, 4.15, 8.45], [-8.56, 1.62, 8.41], [-8.56, 0.0, 9.41], [-7.13, 2.48, 9.35], [-7.13, 0.84, 10.33], [-8.56, 3.28, 10.31], [-7.13, 0.82, 12.42], [-8.56, 3.29, 12.42], [-7.13, 0.82, 14.52], [-8.56, 3.29, 14.52], [-8.56, 4.94, 15.48], [-7.13, 2.47, 15.48], [-7.13, 4.12, 16.44], [-8.56, 1.65, 16.44], [-7.13, 4.12, 18.54], [-8.56, 1.65, 18.54], [-7.13, 4.12, 20.65], [-8.56, 1.65, 20.65], [-8.56, 4.94, 21.6], [-7.13, 2.47, 21.6], [-7.13, 0.82, 22.56], [-8.56, 3.29, 22.56], [-7.13, 0.82, 24.67], [-8.56, 3.29, 24.67], [-7.12, 0.82, 26.76], [-8.55, 3.32, 26.74], [-8.55, 0.01, 27.7], [-7.13, 2.48, 27.68], [-7.12, 4.11, 28.67], [-8.56, 1.67, 28.61], [-9.31, 2.89, 30.36], [-4.27, 0.67, 6.73], [-4.28, 4.15, 8.45], [-5.71, 1.62, 8.41], [-5.71, 0.0, 9.41], [-4.28, 2.48, 9.35], [-4.28, 0.84, 10.33], [-5.71, 3.28, 10.31], [-4.28, 0.82, 12.42], [-5.71, 3.29, 12.42], [-4.28, 0.82, 14.52], [-5.71, 3.29, 14.52], [-5.71, 4.94, 15.48], [-4.28, 2.47, 15.48], [-4.28, 4.12, 16.44], [-5.71, 1.65, 16.44], [-4.28, 4.12, 18.54], [-5.71, 1.65, 18.54], [-4.28, 4.12, 20.65], [-5.71, 1.65, 20.65], [-5.71, 4.94, 21.6], [-4.28, 2.47, 21.6], [-4.28, 0.82, 22.56], [-5.71, 3.29, 22.56], [-4.28, 0.82, 24.67], [-5.71, 3.29, 24.67], [-4.31, 0.85, 26.77], [-5.68, 3.32, 26.77], [-5.71, 0.01, 27.74], [-4.28, 2.49, 27.75], [-4.28, 4.15, 28.7], [-5.72, 1.68, 28.69], [-6.5, 2.83, 30.54], [-1.42, 0.67, 6.73], [-1.43, 4.15, 8.45], [-2.85, 1.62, 8.41], [-2.85, 0.0, 9.41], [-1.43, 2.48, 9.35], [-1.43, 0.84, 10.33], [-2.85, 3.28, 10.31], [-1.43, 0.82, 12.42], [-2.85, 3.29, 12.42], [-1.43, 0.82, 14.52], [-2.85, 3.29, 14.52], [-2.85, 0.0, 15.48], [-1.43, 2.47, 15.48], [-1.43, 4.12, 16.44], [-2.85, 1.65, 16.44], [-1.43, 4.12, 18.54], [-2.85, 1.65, 18.54], [-1.43, 4.12, 20.65], [-2.85, 1.65, 20.65], [-2.85, 0.0, 21.6], [-1.43, 2.47, 21.6], [-1.43, 0.82, 22.56], [-2.85, 3.29, 22.56], [-1.43, 0.82, 24.67], [-2.85, 3.29, 24.67], [-1.45, 0.84, 26.74], [-2.87, 3.28, 26.76], [-2.87, 0.01, 27.69], [-1.44, 2.47, 27.72], [-1.44, 4.13, 28.62], [-2.87, 1.63, 28.68], [-3.52, 0.39, 30.55], [-12.83, 0.67, 6.73], [-12.84, 4.15, 8.45], [-0.0, 1.62, 8.41], [-0.0, 0.0, 9.41], [-12.84, 2.48, 9.35], [-12.84, 0.84, 10.33], [-0.0, 3.28, 10.31], [-12.84, 0.82, 12.42], [-0.0, 3.29, 12.42], [-12.84, 0.82, 14.52], [-0.0, 3.29, 14.52], [0.0, 0.0, 15.48], [-12.84, 2.47, 15.48], [-12.84, 4.12, 16.44], [-14.26, 1.65, 16.44], [-12.84, 4.12, 18.54], [-14.26, 1.65, 18.54], [-12.84, 4.12, 20.65], [-14.26, 1.65, 20.65], [0.0, 0.0, 21.6], [-12.84, 2.47, 21.6], [-12.84, 0.82, 22.56], [-0.0, 3.29, 22.56], [-12.84, 0.82, 24.67], [-0.0, 3.29, 24.67], [-12.83, 0.83, 26.75], [-0.01, 3.27, 26.76], [-14.26, 4.93, 27.67], [-12.85, 2.47, 27.73], [-12.84, 4.13, 28.65], [-0.02, 1.63, 28.63], [-0.66, 0.37, 30.36], [-10.55, 0.42, 43.49], [-6.76, 2.89, 43.49], [-7.94, 0.41, 43.67], [-9.37, 2.89, 43.67], [-6.02, 0.41, 42.02], [-11.29, 2.89, 42.01], [-8.65, 1.65, 41.48], [-8.65, 4.12, 41.48], [-6.46, 2.88, 41.02], [-10.85, 0.42, 41.02], [-7.27, 0.42, 39.65], [-10.03, 2.88, 39.65], [-5.09, 1.65, 39.2], [-5.09, 4.12, 39.21], [-7.73, 2.89, 38.72], [-9.58, 0.41, 38.72], [-7.0, 0.42, 37.06], [-10.3, 2.88, 37.07], [-11.49, 0.41, 37.07], [-5.81, 2.89, 37.06], [-9.54, 0.41, 35.48], [-7.72, 2.88, 35.45], [-12.22, 1.65, 34.9], [-12.22, 4.12, 34.9], [-10.01, 2.89, 34.5], [-7.27, 0.41, 34.47], [-10.81, 0.41, 33.17], [-6.45, 2.89, 33.11], [-8.63, 1.66, 32.64], [-8.64, 4.11, 32.64], [-11.28, 2.89, 32.26], [-6.03, 0.42, 32.18], [-3.42, 0.42, 43.49], [-13.9, 2.89, 43.49], [-0.81, 0.41, 43.67], [-2.23, 2.89, 43.67], [-13.15, 0.41, 42.02], [-4.15, 2.89, 42.01], [-1.52, 1.65, 41.48], [-1.52, 4.12, 41.48], [-13.59, 2.88, 41.02], [-3.72, 0.42, 41.02], [-0.14, 0.42, 39.65], [-2.9, 2.88, 39.65], [-12.22, 1.65, 39.2], [-12.22, 4.12, 39.21], [-0.6, 2.89, 38.72], [-2.44, 0.41, 38.72], [-14.14, 0.42, 37.06], [-3.16, 2.88, 37.05], [-4.36, 0.41, 37.06], [-12.95, 2.89, 37.06], [-2.44, 0.41, 35.45], [-0.6, 2.89, 35.44], [-5.08, 1.65, 34.89], [-5.08, 4.12, 34.89], [-2.89, 2.88, 34.46], [-0.16, 0.42, 34.48], [-3.71, 0.43, 33.11], [-13.61, 2.88, 33.07], [-1.53, 1.63, 32.59], [-1.53, 4.13, 32.63], [-4.13, 2.9, 32.19], [-13.13, 0.41, 32.27]], "relaxed_positions_A": [[-9.98, 0.67, 6.73], [-9.99, 4.15, 8.45], [-11.41, 1.62, 8.41], [-11.41, 0.0, 9.41], [-9.99, 2.48, 9.35], [-9.99, 0.84, 10.33], [-11.41, 3.28, 10.31], [-9.99, 0.82, 12.42], [-11.41, 3.29, 12.42], [-9.99, 0.82, 14.52], [-11.41, 3.29, 14.52], [-11.41, 0.0, 15.48], [-9.99, 2.47, 15.48], [-9.99, 4.12, 16.44], [-11.41, 1.65, 16.44], [-9.99, 4.12, 18.54], [-11.41, 1.65, 18.54], [-9.99, 4.12, 20.65], [-11.41, 1.65, 20.65], [-11.41, 0.0, 21.6], [-9.99, 2.47, 21.6], [-9.99, 0.82, 22.56], [-11.41, 3.29, 22.56], [-9.99, 0.82, 24.67], [-11.41, 3.29, 24.67], [-9.98, 0.82, 26.75], [-11.44, 3.29, 26.76], [-11.44, 4.94, 27.7], [-10.0, 2.46, 27.68], [-9.99, 4.14, 28.65], [-11.4, 1.63, 28.68], [-10.82, 0.42, 30.57], [-7.12, 0.67, 6.73], [-7.13, 4.15, 8.45], [-8.56, 1.62, 8.41], [-8.56, 0.0, 9.41], [-7.13, 2.48, 9.35], [-7.13, 0.84, 10.33], [-8.56, 3.28, 10.31], [-7.13, 0.82, 12.42], [-8.56, 3.29, 12.42], [-7.13, 0.82, 14.52], [-8.56, 3.29, 14.52], [-8.56, 4.94, 15.48], [-7.13, 2.47, 15.48], [-7.13, 4.12, 16.44], [-8.56, 1.65, 16.44], [-7.13, 4.12, 18.54], [-8.56, 1.65, 18.54], [-7.13, 4.12, 20.65], [-8.56, 1.65, 20.65], [-8.56, 4.94, 21.6], [-7.13, 2.47, 21.6], [-7.13, 0.82, 22.56], [-8.56, 3.29, 22.56], [-7.13, 0.82, 24.67], [-8.56, 3.29, 24.67], [-7.12, 0.82, 26.78], [-8.56, 3.31, 26.75], [-8.55, 0.01, 27.72], [-7.13, 2.48, 27.71], [-7.13, 4.11, 28.71], [-8.56, 1.67, 28.64], [-9.35, 2.84, 30.35], [-4.27, 0.67, 6.73], [-4.28, 4.15, 8.45], [-5.71, 1.62, 8.41], [-5.71, 0.0, 9.41], [-4.28, 2.48, 9.35], [-4.28, 0.84, 10.33], [-5.71, 3.28, 10.31], [-4.28, 0.82, 12.42], [-5.71, 3.29, 12.42], [-4.28, 0.82, 14.52], [-5.71, 3.29, 14.52], [-5.71, 4.94, 15.48], [-4.28, 2.47, 15.48], [-4.28, 4.12, 16.44], [-5.71, 1.65, 16.44], [-4.28, 4.12, 18.54], [-5.71, 1.65, 18.54], [-4.28, 4.12, 20.65], [-5.71, 1.65, 20.65], [-5.71, 4.94, 21.6], [-4.28, 2.47, 21.6], [-4.28, 0.82, 22.56], [-5.71, 3.29, 22.56], [-4.28, 0.82, 24.67], [-5.71, 3.29, 24.67], [-4.31, 0.85, 26.79], [-5.69, 3.33, 26.79], [-5.71, 0.02, 27.78], [-4.29, 2.49, 27.78], [-4.27, 4.16, 28.74], [-5.73, 1.69, 28.73], [-6.51, 2.88, 30.55], [-1.42, 0.67, 6.73], [-1.43, 4.15, 8.45], [-2.85, 1.62, 8.41], [-2.85, 0.0, 9.41], [-1.43, 2.48, 9.35], [-1.43, 0.84, 10.33], [-2.85, 3.28, 10.31], [-1.43, 0.82, 12.42], [-2.85, 3.29, 12.42], [-1.43, 0.82, 14.52], [-2.85, 3.29, 14.52], [-2.85, 0.0, 15.48], [-1.43, 2.47, 15.48], [-1.43, 4.12, 16.44], [-2.85, 1.65, 16.44], [-1.43, 4.12, 18.54], [-2.85, 1.65, 18.54], [-1.43, 4.12, 20.65], [-2.85, 1.65, 20.65], [-2.85, 0.0, 21.6], [-1.43, 2.47, 21.6], [-1.43, 0.82, 22.56], [-2.85, 3.29, 22.56], [-1.43, 0.82, 24.67], [-2.85, 3.29, 24.67], [-1.45, 0.83, 26.75], [-2.87, 3.29, 26.78], [-2.87, 0.01, 27.71], [-1.44, 2.46, 27.74], [-1.44, 4.13, 28.64], [-2.88, 1.63, 28.71], [-3.51, 0.4, 30.56], [-12.83, 0.67, 6.73], [-12.84, 4.15, 8.45], [-0.0, 1.62, 8.41], [-0.0, 0.0, 9.41], [-12.84, 2.48, 9.35], [-12.84, 0.84, 10.33], [-0.0, 3.28, 10.31], [-12.84, 0.82, 12.42], [0.0, 3.29, 12.42], [-12.84, 0.82, 14.52], [0.0, 3.29, 14.52], [0.0, 0.0, 15.48], [-12.84, 2.47, 15.48], [-12.84, 4.12, 16.44], [-14.26, 1.65, 16.44], [-12.84, 4.12, 18.54], [-14.26, 1.65, 18.54], [-12.84, 4.12, 20.65], [-14.26, 1.65, 20.65], [0.0, 0.0, 21.6], [-12.84, 2.47, 21.6], [-12.84, 0.82, 22.56], [0.0, 3.29, 22.56], [-12.84, 0.82, 24.67], [0.0, 3.29, 24.67], [-12.84, 0.83, 26.76], [-0.01, 3.27, 26.77], [-14.26, 4.93, 27.68], [-12.85, 2.47, 27.76], [-12.84, 4.14, 28.68], [-0.02, 1.62, 28.66], [-0.62, 0.29, 30.36], [-10.54, 0.41, 43.52], [-6.75, 2.88, 43.52], [-7.93, 0.41, 43.71], [-9.36, 2.89, 43.71], [-6.01, 0.41, 42.05], [-11.27, 2.88, 42.05], [-8.64, 1.65, 41.51], [-8.64, 4.12, 41.51], [-6.45, 2.88, 41.05], [-10.84, 0.41, 41.05], [-7.26, 0.42, 39.69], [-10.02, 2.88, 39.68], [-5.07, 1.65, 39.24], [-5.08, 4.12, 39.24], [-7.72, 2.89, 38.76], [-9.56, 0.41, 38.76], [-6.98, 0.41, 37.07], [-10.3, 2.88, 37.08], [-11.48, 0.41, 37.09], [-5.8, 2.89, 37.08], [-9.53, 0.41, 35.49], [-7.72, 2.88, 35.48], [-12.2, 1.65, 34.92], [-12.21, 4.12, 34.91], [-10.0, 2.89, 34.5], [-7.26, 0.4, 34.47], [-10.79, 0.41, 33.19], [-6.46, 2.89, 33.15], [-8.64, 1.66, 32.63], [-8.64, 4.1, 32.59], [-11.27, 2.88, 32.27], [-6.02, 0.42, 32.2], [-3.4, 0.41, 43.52], [-13.88, 2.88, 43.52], [-0.8, 0.41, 43.71], [-2.22, 2.89, 43.71], [-13.14, 0.41, 42.05], [-4.14, 2.88, 42.05], [-1.51, 1.65, 41.51], [-1.51, 4.12, 41.51], [-13.58, 2.88, 41.05], [-3.71, 0.41, 41.05], [-0.13, 0.42, 39.69], [-2.89, 2.88, 39.68], [-12.21, 1.65, 39.24], [-12.21, 4.12, 39.24], [-0.58, 2.89, 38.76], [-2.43, 0.41, 38.76], [-14.12, 0.42, 37.08], [-3.16, 2.87, 37.07], [-4.35, 0.41, 37.09], [-12.94, 2.89, 37.09], [-2.42, 0.39, 35.48], [-0.61, 2.9, 35.47], [-5.08, 1.65, 34.91], [-5.06, 4.12, 34.89], [-2.87, 2.85, 34.46], [-0.16, 0.44, 34.5], [-3.69, 0.44, 33.15], [-13.62, 2.87, 33.13], [-1.51, 1.63, 32.53], [-1.51, 4.14, 32.64], [-4.12, 2.91, 32.2], [-13.14, 0.41, 32.29]], "largest_force_eV_per_A": 0.051}, "notes_on_the_results": {"warnings": ["Alone, the slab of AgCoO₂ has states deep in its gap, as a face that isn't fully reconstructed does. Its bare levels, the dipole and the work may therefore be far from a real surface's, and so may the line-up where the crystals hardly bond.", "The joined cell has rearranged, moving an atom of Ag in AgCoO₂ by 1.5 Å, and another search could end elsewhere.", "Alone, the slab of AgCoO₂ has rearranged, moving an atom of Ag by 1.7 Å. Its bare levels are that slab's, and the work is measured against it."]}, "run_times": ["structure search with the learned potential PET-MAD and D3 (224 atoms): 611 s on 16 vCPUs (Intel Xeon).", "r²SCAN+rVV10 potentials and edges of a bulk crystal in our DFT code (8 atoms): 4 s on 16 vCPUs (AMD EPYC).", "HSE06 band edges of a bulk crystal in our DFT code (8 atoms): 9 s on 16 vCPUs (AMD EPYC).", "r²SCAN+rVV10 relaxation of a slab in our DFT code, 8 runs (64 to 224 atoms): 130 to 4,443 s each on 16 vCPUs (Intel Xeon).", "r²SCAN+rVV10 single point of a slab in our DFT code, 3 runs (224 atoms): 489 to 759 s each on 60 vCPUs (Intel Xeon).", "r²SCAN+rVV10 single point of a slab in our DFT code, 4 runs (64 to 160 atoms): 64 to 350 s each on 16 vCPUs (AMD EPYC, Intel Xeon)."]}